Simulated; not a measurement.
{"formula": "Cs4As2O7", "space_group": "C2", "property": "effective masses", "method": {"name": "r²SCAN without spin–orbit coupling or phonons, as the bare bands' conductivity masses, averaged over each edge's carriers at 300 K", "program": "The DFT code and BoltzTraP2 26.3.1", "known_error": "We have no test on bands as narrow as its holes', whose masses depend strongly on the functional, and whose real carriers often hop as small polarons, while in our tests the electrons' masses of 12 semiconductors were 8% off HSE06's."}, "notes": ["A carrier's mass is the harmonic mean over directions.", "The distance to the next band is the least at one k-point, among the states within 0.1 eV of the edge.", "A density-of-states mass gives the effective density of states at 300 K, and can lie under the conductivity mass where a band isn't parabolic.", "Values are capped at 50 mₑ. A heavier mass is only rough, and the interpolation's noise can make it far too light.", "The remaining notes are on the crystal's structure and ground state.", "The gap in r²SCAN is typically 20 to 30% too narrow, by our tests."], "structure": {"cell": {"a": 10.954, "b": 6.898, "c": 7.782, "beta": 104.93}, "sites": [["Cs", "2a", 0, 0, 0], ["Cs", "2b", 0, 0.9925, 0.5], ["Cs", "4c", 0.1751, 0.4811, 0.7048], ["As", "4c", 0.1258, 0.4958, 0.1943], ["O", "2a", 0, 0.4411, 0], ["O", "4c", 0.081, 0.6921, 0.2893], ["O", "4c", 0.1239, 0.2951, 0.3152], ["O", "4c", 0.2419, 0.0291, 0.8702]], "relaxed_in": "r²SCAN", "starting_structure": "a guess, made by putting other elements into another crystal's structure, and relaxing or resizing it with learned potentials"}, "values": {"electron_mass_mₑ": 0.49, "electron_masses_by_direction_mₑ": {"along [101]": 0.45, "at 20° from [10−1]": 0.5, "along b": 0.54}, "electron_density_of_states_mass_mₑ": 0.48, "effective_density_of_conduction_states_at_300_K_per_cm3": 8.4e+18, "conduction_bottom_at": "Γ", "distance_to_the_next_conduction_band_eV": 1.69, "hole_mass_mₑ": 16, "hole_masses_by_direction_mₑ": {"at 7° from a": 10, "along b": 13, "at 7° from the normal to the ab plane": "over 50"}, "hole_density_of_states_mass_mₑ": 13, "effective_density_of_valence_states_at_300_K_per_cm3": 1.1e+21, "valence_top_at": "Γ", "distance_to_the_next_valence_band_eV": 0.01}, "ground_state": {"method": "r²SCAN", "program": "dft", "energy_above_hull_meV_per_atom": 0, "magnetic_order": "none"}, "notes_on_the_results": {"notes": ["Holes, whose edge lies at Γ: 10.4 mₑ at 7° from a, 13.4 along b and 70 at 7° from the normal to the ab plane, with a harmonic mean of 16.2. Their density-of-states mass, with all bands and valleys, is 12.7 mₑ. At the edge's own wavevector, the next band lies 0.13 eV lower. Among the states within 0.1 eV of the edge, that vertical distance falls to about 0.01 eV."]}, "run_times": {"this_property": ["r²SCAN single point with band energies, 5 runs (13 atoms, 36 k-points): from 8 s (bands at 148 k-points) to 60 s (bands at 320 k-points) on 16 vCPUs, summing to 1.9 min.", "r²SCAN single point with band energies (13 atoms, 36 k-points, bands at 5 k-points): 22 s on 4 vCPUs (Intel Xeon).", "BoltzTraP2, band interpolation and Boltzmann transport (13 atoms, 6 bands, 351 irreducible k-points): 16 s on 4 vCPUs (AMD EPYC).", "Together these used 32 vCPU-minutes."]}}